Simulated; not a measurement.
{"formula": "Ba5B4TeO14", "space_group": "P4/mnc", "property": "phonon spectrum", "method": {"name": "harmonic phonons by finite displacements in r²SCAN", "program": "The DFT code for the forces and phonopy 4.13 for the interpolation, with our own scripts for the force constants and sums", "known_error": "In our tests of r²SCAN on insulators without moments, the highest optical frequency at Γ, without any longitudinal shift, was typically 1.3% from the measured one (91 crystals) and the entropy at 298 K 1.2% (62), with nine in ten within about 6 and 4%, but one soft polar mode was 30% too low."}, "notes": ["The force constants are from frozen waves at 6 distinct wavevectors, on a superlattice that is at least 15 Å across.", "The LO–TO splitting is from Born charges and ε∞ found by perturbation theory with r²SCAN.", "The sums over the modes are given whether or not the crystal survives to each temperature, and leave out anharmonicity and thermal expansion.", "An instability between the calculated wavevectors could be missed, as could a weak one to a uniform strain.", "The Debye temperature is that of a Debye spectrum with the same mean frequency, and can lie far from the usual one, which rests on the sound waves.", "The dispersion's lines are in the reciprocal axes of the conventional cell, and run from Γ up to the wave that doubles the primitive cell. A point with * is interpolated, which is least sure for the lowest branches, and can make a real mode imaginary. At ζ = 0 the longitudinal modes have their shift for that direction. Only the lowest and the highest modes are listed, and … stands for the rest.", "The values leave out spin–orbit coupling.", "The remaining notes are on the crystal's structure and ground state.", "The gap in r²SCAN is typically 20 to 30% too narrow, by our tests."], "caution": "Some of these results are doubtful; see the notes after them.", "structure": {"cell": {"a": 7.951, "c": 10.875}, "sites": [["Ba", "2a", 0, 0, 0], ["Ba", "8g", 0.1645, 0.6645, 0.25], ["B", "8h", 0.1494, 0.3721, 0], ["Te", "2b", 0, 0, 0.5], ["O", "4e", 0, 0, 0.3263], ["O", "8h", 0.2525, 0.5219, 0], ["O", "16i", 0.103, 0.3069, 0.1098]], "relaxed_in": "r²SCAN", "starting_structure": "a guess, made by putting other elements into another crystal's structure, and relaxing or resizing it with learned potentials"}, "values": {"has_imaginary_modes": null, "highest_frequency_cm-1": 1449, "optical_frequencies_at_gamma_cm-1": [12, 36, 41, 41, 53, 60, 60, 67, 67, 73, 81, 81, 92, 92, 94, 94, 95, 95, 96, 97, 99, 103, 103, 103, 109, 109, 113, 119, 124, 124, 126, 134, 134, 141, 141, 141, 142, 153, 173, 176, 176, 176, 176, 177, 184, 184, 187, 191, 199, 208, 208, 217, 220, 232, 235, 235, 246, 248, 254, 256, 257, 257, 263, 263, 264, 269, 269, 287, 287, 291, 317, 321, 328, 328, 330, 330, 332, 332, 337, 344, 344, 432, 434, 441, 445, 445, 448, 448, 452, 535, 536, 536, 537, 544, 544, 546, 546, 601, 604, 612, 614, 622, 622, 626, 626, 637, 646, 660, 668, 728, 728, 728, 728, 754, 754, 764, 769, 881, 881, 882, 882, 890, 891, 897, 898, 1121, 1125, 1148, 1148, 1161, 1161, 1187, 1188, 1344, 1344, 1349, 1350, 1359, 1366, 1366, 1449], "frequencies_at_zone_boundary_cm-1": {"Z": [34, 34, 34, 34, 47, 47, 54, 54, 59, 59, 59, 59, 70, 70, 88, 88, 88, 88, 96, 96, 96, 96, 99, 99, 102, 102, 117, 117, 121, 121, 121, 121, 134, 134, 134, 134, 134, 134, 135, 135, 157, 157, 177, 177, 177, 177, 188, 188, 195, 195, 195, 195, 208, 208, 224, 224, 240, 240, 243, 243, 243, 243, 250, 250, 261, 261, 264, 264, 282, 282, 282, 282, 324, 324, 329, 329, 329, 329, 329, 329, 338, 338, 338, 338, 433, 433, 446, 446, 446, 446, 446, 446, 536, 536, 541, 541, 541, 541, 545, 545, 602, 602, 613, 613, 624, 624, 624, 624, 640, 640, 676, 676, 728, 728, 728, 728, 754, 754, 767, 767, 882, 882, 882, 882, 890, 890, 898, 898, 1123, 1123, 1154, 1154, 1154, 1154, 1188, 1188, 1355, 1355, 1356, 1356, 1356, 1356, 1448, 1448], "M": [34, 34, 46, 46, 51, 51, 52, 52, 61, 61, 68, 68, 69, 69, 81, 81, 88, 88, 91, 91, 91, 91, 96, 96, 97, 97, 109, 109, 120, 120, 123, 123, 128, 128, 132, 132, 143, 143, 144, 144, 150, 150, 153, 153, 179, 179, 181, 181, 190, 190, 198, 198, 212, 212, 225, 225, 228, 228, 246, 246, 259, 259, 261, 261, 262, 262, 266, 266, 287, 287, 291, 291, 293, 293, 300, 300, 329, 329, 334, 334, 354, 354, 362, 362, 434, 434, 441, 441, 448, 448, 453, 453, 531, 531, 542, 542, 542, 542, 548, 548, 606, 606, 612, 612, 621, 621, 632, 632, 635, 635, 664, 664, 728, 728, 733, 733, 761, 761, 768, 768, 886, 886, 889, 889, 891, 891, 894, 894, 1137, 1137, 1150, 1150, 1158, 1158, 1203, 1203, 1340, 1340, 1351, 1351, 1368, 1368, 1397, 1397], "X": [36, 36, 40, 40, 50, 50, 54, 54, 69, 69, 74, 74, 74, 74, 84, 84, 88, 88, 89, 89, 95, 95, 98, 98, 101, 101, 108, 108, 112, 112, 114, 114, 124, 124, 126, 126, 134, 134, 143, 143, 164, 164, 172, 172, 176, 176, 185, 185, 192, 192, 206, 206, 210, 210, 212, 212, 232, 232, 240, 240, 257, 257, 257, 257, 261, 261, 262, 262, 282, 282, 292, 292, 306, 306, 308, 308, 330, 330, 334, 334, 345, 345, 365, 365, 432, 432, 437, 437, 449, 449, 462, 462, 533, 533, 540, 540, 541, 541, 548, 548, 600, 600, 617, 617, 620, 620, 629, 629, 636, 636, 664, 664, 730, 730, 734, 734, 759, 759, 767, 767, 882, 882, 889, 889, 893, 893, 896, 896, 1131, 1131, 1142, 1142, 1174, 1174, 1200, 1200, 1343, 1343, 1350, 1350, 1357, 1357, 1409, 1409], "A": [40, 40, 52, 52, 53, 53, 53, 53, 65, 65, 71, 71, 71, 71, 73, 73, 86, 86, 90, 90, 90, 90, 100, 100, 106, 106, 106, 106, 124, 124, 125, 125, 130, 130, 130, 130, 140, 140, 140, 140, 146, 146, 170, 170, 170, 170, 186, 186, 186, 186, 203, 203, 203, 203, 225, 225, 228, 228, 245, 245, 257, 257, 261, 261, 261, 261, 272, 272, 287, 287, 292, 292, 292, 292, 294, 294, 331, 331, 331, 331, 359, 359, 359, 359, 436, 436, 438, 438, 450, 450, 450, 450, 534, 534, 542, 542, 542, 542, 546, 546, 605, 605, 616, 616, 616, 616, 632, 632, 634, 634, 666, 666, 728, 728, 733, 733, 764, 764, 764, 764, 887, 887, 887, 887, 891, 891, 894, 894, 1142, 1142, 1142, 1142, 1159, 1159, 1198, 1198, 1344, 1344, 1368, 1368, 1377, 1377, 1377, 1377], "R": [44, 44, 46, 46, 52, 52, 53, 53, 68, 68, 70, 70, 72, 72, 83, 83, 87, 87, 94, 94, 97, 97, 100, 100, 103, 103, 113, 113, 114, 114, 117, 117, 121, 121, 130, 130, 131, 131, 137, 137, 163, 163, 173, 173, 179, 179, 187, 187, 195, 195, 198, 198, 208, 208, 213, 213, 234, 234, 240, 240, 255, 255, 256, 256, 261, 261, 265, 265, 281, 281, 293, 293, 302, 302, 312, 312, 330, 330, 334, 334, 348, 348, 359, 359, 432, 432, 437, 437, 448, 448, 459, 459, 536, 536, 540, 540, 542, 542, 546, 546, 600, 600, 618, 618, 618, 618, 629, 629, 634, 634, 667, 667, 731, 731, 733, 733, 760, 760, 764, 764, 882, 882, 889, 889, 893, 893, 894, 894, 1132, 1132, 1141, 1141, 1168, 1168, 1194, 1194, 1346, 1346, 1355, 1355, 1383, 1383, 1393, 1393]}, "dispersion_cm-1": {"(ζ, 0, 0)": {"ζ = 0": [0, 0, 0, 12, 36, 41, 41, 53, 60, 65, 67, 67, 73, 81, 83, 92, 92, 94, 94, 95, "…", 1349, 1350, 1359, 1366, 1366, 1449], "ζ = 1/4*": [21, 25, 30, 39, 42, 44, 45, 54, 63, 64, 69, 69, 76, 81, 84, "…", 1350, 1354, 1363, 1382, 1436], "ζ = 1/2": [36, 36, 40, 40, 50, 50, 54, 54, 69, 69, 74, 74, 74, 74, 84, 84, 88, 88, 89, 89, 95, 95, 98, 98, 101, 101, 108, 108, 112, 112, "…", 1200, 1200, 1343, 1343, 1350, 1350, 1357, 1357, 1409, 1409]}, "(ζ, ζ, 0)": {"ζ = 0": [0, 0, 0, 12, 36, 41, 41, 53, 60, 65, 67, 67, 73, 81, 83, 92, 92, 94, 94, 95, "…", 1349, 1350, 1359, 1366, 1366, 1449], "ζ = 1/4*": [28, 31, 32, 41, 43, 44, 54, 62, 64, 66, 68, 71, 74, 79, 80, "…", 1351, 1355, 1367, 1386, 1426], "ζ = 1/2": [34, 34, 46, 46, 51, 51, 52, 52, 61, 61, 68, 68, 69, 69, 81, 81, 87, 87, 91, 91, 91, 91, 96, 96, 97, 97, 109, 109, 120, 120, "…", 1203, 1203, 1340, 1340, 1351, 1351, 1368, 1368, 1397, 1397]}, "(0, 0, ζ)": {"ζ = 0": [0, 0, 0, 13, 36, 41, 41, 53, 60, 60, 67, 67, 73, 81, 81, 92, 92, 94, 94, 95, 95, 97, 97, 99, 103, "…", 1349, 1359, 1366, 1366, 1446, 1449], "ζ = 1/4*": [18, 18, 31, 40, 40, 41, 41, 51, 58, 58, 64, 64, 69, 84, 84, 87, 91, 91, 94, 94, 96, 96, 99, "…", 1351, 1358, 1363, 1363, 1446, 1449], "ζ = 1/2": [34, 34, 34, 34, 47, 47, 54, 54, 59, 59, 59, 59, 70, 70, 88, 88, 88, 88, 96, 96, 96, 96, 99, 99, 102, 102, 117, 117, 121, 121, 121, 121, 134, 134, 134, 134, 134, 134, 135, 135, 157, 157, "…", 1154, 1154, 1154, 1154, 1188, 1188, 1355, 1355, 1356, 1356, 1356, 1356, 1448, 1448]}}, "density_of_states": {"bin_width_cm-1": 100, "percent_of_modes": [16, 19, 16, 8, 6, 6, 8, 6, 6, 0, 0, 5, 0, 5, 1]}, "mean_frequency_cm-1": 441, "mean_frequency_by_element_cm-1": {"Ba": 100, "B": 881, "Te": 244, "O": 451}, "debye_temperature_of_the_mean_frequency_K": 846, "widest_gap_cm-1": 223, "branch_groups": [{"branches": 84, "range_cm-1": [0, 379], "kinetic_energy_percent": {"O": 54, "Ba": 36}}, {"branches": 8, "range_cm-1": [432, 463], "kinetic_energy_percent": {"O": 85}}, {"branches": 8, "range_cm-1": [531, 548], "kinetic_energy_percent": {"O": 91}}, {"branches": 10, "range_cm-1": [600, 646], "kinetic_energy_percent": {"O": 88, "B": 10}}, {"branches": 2, "range_cm-1": [660, 680], "kinetic_energy_percent": {"O": 82, "Te": 17}}, {"branches": 8, "range_cm-1": [728, 769], "kinetic_energy_percent": {"B": 72, "O": 28}}, {"branches": 8, "range_cm-1": [881, 898], "kinetic_energy_percent": {"O": 88, "B": 12}}, {"branches": 8, "range_cm-1": [1121, 1204], "kinetic_energy_percent": {"B": 63, "O": 37}}, {"branches": 8, "range_cm-1": [1340, 1449], "kinetic_energy_percent": {"B": 73, "O": 27}}], "zero_point_energy_meV_per_atom": 82.0, "vibrational_free_energy_meV_per_atom": {"50 K": 82, "100 K": 79, "200 K": 67, "298 K": 48, "600 K": -43, "1000 K": -216}, "vibrational_entropy_J_per_K_mol_atoms": {"50 K": 2.6, "100 K": 7.3, "200 K": 15.4, "298 K": 21.7, "600 K": 35.5, "1000 K": 47.2}, "isochoric_heat_capacity_J_per_K_mol_atoms": {"50 K": 4.5, "100 K": 9.0, "200 K": 14.3, "298 K": 17.4, "600 K": 21.9, "1000 K": 23.6}, "isochoric_specific_heat_at_298_K_J_per_g_K": 0.387, "mean_on_site_force_constant_N_per_m": {"Ba": 106, "B": 600, "Te": 710, "O": 280}, "rms_displacement_along_one_axis_at_298_K_Å": null, "rms_displacement_along_one_axis_at_0_K_Å": null, "rms_displacement_by_axis_at_298_K_Å": null}, "ground_state": {"method": "r²SCAN", "program": "dft", "energy_above_hull_meV_per_atom": 0, "magnetic_order": "none"}, "notes_on_the_results": {"notes": ["The optical frequencies at Γ are without the shift of the longitudinal modes, which takes none above the highest.", "The zone's boundary is listed only where a wave doubles the cell. The softest mode there has 74% of its kinetic energy on Ba and 15% on O, and moves the atoms mostly perpendicular to c. Ba moves furthest.", "A mode at Γ or on the zone's boundary is too soft, beside the calculation's noise, to be sure of its frequency or that it's real, so the displacements are unsettled and may be far off, and the sums at 50 to 200 K are less sure than the rest."]}, "run_times": {"this_property": ["r²SCAN single point (48 atoms, 16 k-points): 33 s on 4 vCPUs (AMD EPYC).", "r²SCAN single point, 95 runs: from 12 s (48 atoms, 16 k-points) to 57 s (96 atoms, 8 k-points) on 16 vCPUs, summing to 37 min.", "r²SCAN DFPT permittivity and Born charges with their ground state (48 atoms, 3×3×3 k-mesh, further k-points of its own for the field's response): 37 s on 16 vCPUs (AMD EPYC).", "phonopy, phonon spectrum and thermal properties from given force constants (48 atoms): 9 s on 4 vCPUs (AMD EPYC).", "phonopy, phonon density of states from given force constants (48 atoms): 4 s on 4 vCPUs (AMD EPYC).", "phonopy, phonon dispersion from given force constants (48 atoms): 3 s on 4 vCPUs (AMD EPYC).", "Together these used 10 vCPU-hours."]}}